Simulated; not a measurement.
{"title": "Diffusion of Ar through AuAl₂, as an interstitial", "series": ["Ar in intermetallic compounds, between the sites", "Light impurities in AuAl₂, between the sites"], "method": "Plane-wave PAW DFT in VASP 6.6.1, in a neutral periodic cell of the ideal crystal, of fixed size, with no spin–orbit coupling. The supercells have no spin, though PBEsol tested the guest's main structures for a moment. The learned potentials PET-MAD-S 1.6 and PET-OMat-S 1.0 proposed structures and shaped the optimiser's steps, and give none of the values. r²SCAN relaxed them with quicker settings: a coarse 2×2×2 k-mesh, a smearing of 0.2 eV, a cutoff of 400 eV, and softer PAW datasets, some with fewer semicore shells. Those also gave the guest's force constants, by central differences with the host held still. Its final energies are single points at 500 eV, with the recommended or harder datasets, on a 5×5×5 mesh in the coarse mesh's density (Harris's energy), extrapolated from a smearing of 0.1 eV to none. For those each structure was given any symmetry that it had within 0.1 Å, and stretched to those datasets' lattice, which was relaxed at 800 eV. r²SCAN+rVV10, PBEsol and RPBE gave single points at those structures on the coarse mesh, stretched to each one's own lattice (for r²SCAN+rVV10 only to first order, by the pressure), and take r²SCAN's correction for the mesh and its force constants. Each relaxed its own gases and elements.", "search": "Between them the potentials found 19 forms and tried 105 paths. r²SCAN's runs on those that could matter numbered 32 for single points, 4 for relaxations and 12 for searches for saddles. Each new saddle that converged was followed down to its ends. Twenty random cases were searched again, harder and from another seed but with the same potentials. They gave no path that was over 0.02 eV (1%) lower. The guest may push out a host atom that stays near, but the crystal has no other defect. In a real film, grain boundaries are often much faster than the lattice.", "definitions": "A migration barrier is the highest saddle of the lowest path found on which the guest can travel without end in those directions, over its lowest form. Directions are on the conventional cell's three axes. The diffusivity is a lone interstitial's, from harmonic transition-state theory for each hop found, summed over the crystal's network of them. It counts only the guest's own vibrations, and leaves out the host's, tunnelling, recrossing, expansion, melting and changes of phase. The theory fails where a barrier is under a few kT, and an error of 0.1 eV is 0.75 decades at 400 °C. The activation energy and D₀ are those of the tangent to ln D against 1/kT. The permeability is the interstitials' steady flux times a film's thickness, with 1 bar of each named gas on one side and no guest on the other. It assumes a dilute solution, surfaces in equilibrium with the gases, and that no compound of the guest forms, so under a reactive gas it's only a coefficient, to be scaled down to the guest's real activity. A relaxation volume is the defect's swelling of the crystal at a fixed shape: the rise in the cell's pressure times its volume, over the bulk modulus for an even scaling of the perfect crystal. A free crystal's can differ much where the crystal is anisotropic or its atoms shift under pressure, and a small one even in sign. The strain energy is roughly what the even swelling would release, and hasn't been taken off.", "known_errors": "We found no sound measurement for this sort of guest and host, so these values are unchecked. In tests, a still finer mesh moved barriers by up to 0.04 eV (3%) in eight cases, harder datasets at 600 eV by up to 0.01 eV (1%) in six, and a self-consistent density by as much in five. The fine mesh's own correction can be 0.2 eV (about 10%), so the path that the coarse one chose may not be quite the lowest. The cell's size wasn't tested. Relaxation volumes come from the coarse mesh, and were up to 12% off for five interstitials, and probably about 20% for copper's vacancy, though one doubtful test gave 50%. A hop that seemed to lie well under the highest had only one single point, which can miss its top.", "host": {"name": "AuAl₂", "structure": "fluorite", "space_group": "Fm-3m (225)", "r²SCAN lattice constants, Å": [6.005, 6.005, 6.005], "r²SCAN bulk modulus, under a uniform stretch with no relaxation, GPa": 119, "supercell": "96 sites, about 12 Å or more from their images", "formation energy, eV per atom": {"r²SCAN": -0.49, "r²SCAN+rVV10": -0.47, "PBEsol": -0.46, "RPBE": -0.42}, "r²SCAN mean Bader charges, e": {"Au": -3.61, "Al": 1.81}}, "traps": "In r²SCAN, the Al vacancy binds this guest by 2.89 eV. In r²SCAN, the Au vacancy binds this guest by 2.52 eV. With vacancies in equilibrium, r²SCAN has at most about 10^-7 of the guests as interstitials at 400 °C. So a measured diffusivity would be that much lower, unless the guest moves faster with vacancies, which wasn't calculated. Such traps lower the effective diffusivity, but not the steady permeation by interstitials.", "values": {"migration barrier in all three dimensions, eV": {"static": {"r²SCAN": 0.4, "r²SCAN+rVV10": 0.46, "PBEsol": 0.63, "RPBE": 0.31}, "with zero-point energies": {"r²SCAN": 0.38, "r²SCAN+rVV10": 0.44, "PBEsol": 0.62, "RPBE": 0.3}}, "agreement": "r²SCAN, r²SCAN+rVV10, PBEsol and RPBE put the lowest static barrier from 0.31 to 0.63 eV, a spread of 80% of r²SCAN's value. Only r²SCAN is at its own minimum and saddle, which may explain part of that.", "diffusivity": {"log₁₀ D, with D in m²/s": {"100 °C": {"r²SCAN": -10.7, "r²SCAN+rVV10": -11.4, "PBEsol": -14.0, "RPBE": -9.4}, "400 °C": {"r²SCAN": -8.5, "r²SCAN+rVV10": -8.8, "PBEsol": -10.0, "RPBE": -7.6}, "800 °C": {"r²SCAN": -7.5, "r²SCAN+rVV10": -7.7, "PBEsol": -8.1, "RPBE": -6.8}}, "activation energy at 400 °C, eV": {"r²SCAN": 0.35, "r²SCAN+rVV10": 0.41, "PBEsol": 0.67, "RPBE": 0.29}, "log₁₀ D₀ at 400 °C, with D₀ in m²/s": {"r²SCAN": -5.9, "r²SCAN+rVV10": -5.7, "PBEsol": -5.0, "RPBE": -5.4}}, "log₁₀ of the permeability, in atoms m⁻¹ s⁻¹": {"under Ar": {"100 °C": {"r²SCAN": -76.5, "r²SCAN+rVV10": -74.9, "PBEsol": -70.2, "RPBE": -72.6}, "400 °C": {"r²SCAN": -34.9, "r²SCAN+rVV10": -34.0, "PBEsol": -31.5, "RPBE": -32.8}, "800 °C": {"r²SCAN": -15.6, "r²SCAN+rVV10": -15.0, "PBEsol": -13.4, "RPBE": -14.3}}}}, "the lowest form, in r²SCAN": {"form": "The guest lies 2.6 Å from the nearest site, which is one of Al.", "guest's nearest atoms' distances, Å": {"Al": [2.77, 2.77, 2.77, 2.77, 2.77, 2.77, 2.77, 2.77], "Au": [3.07, 3.07, 3.07, 3.07, 3.07, 3.07]}, "guest's Bader charge, e": -0.31, "guest's Bader volume, Å³": 15.3, "quanta of the guest's vibrations, meV": [24, 24, 24], "relaxation volume, Å³": 21.5, "strain energy of the fixed cell, eV": 0.1, "atoms around the guest (x y z from it, Å)": "Al 1.60 1.60 1.60; Al 1.60 -1.60 1.60; Al -1.60 1.60 1.60; Al -1.60 -1.60 1.60; Al 1.60 1.60 -1.60; Al 1.60 -1.60 -1.60; Al -1.60 1.60 -1.60; Al -1.60 -1.60 -1.60; Au 0.00 0.00 -3.07; Au 0.00 0.00 3.07; Au -3.07 0.00 0.00; Au 3.07 0.00 0.00; Au 0.00 -3.07 0.00; Au 0.00 3.07 0.00"}, "the highest saddle for travel in all three dimensions, in r²SCAN": {"on a hop in which": "the guest moves 2.54 Å, an atom of Al moves 2.47 Å and an atom of Al moves 2.47 Å", "form": "The guest lies 1.5 Å from the nearest site, which is one of Al. Sites with no atom of their own within 0.7 Å: Al (1.5 Å from the guest), Al (1.5 Å from the guest). An atom of Al (3.0 Å from the guest) lies off the sites, or shares one. An atom of Al (3.0 Å from the guest) lies off the sites, or shares one.", "guest's nearest atoms' distances, Å": {"Au": [2.62, 2.62], "Al": [2.99, 2.99, 3.36, 3.36]}, "guest's Bader charge, e": -0.09, "guest's Bader volume, Å³": 19.5, "quanta of the guest's vibrations, meV": [9, 14, 37], "relaxation volume, Å³": 25.0, "strain energy of the fixed cell, eV": 0.13, "atoms around the guest (x y z from it, Å)": "Au 1.80 -1.90 0.09; Au -1.90 1.80 -0.09; Al 1.02 -1.12 2.58; Al -1.12 1.02 -2.58; Al -0.11 2.99 1.52; Al 2.99 -0.11 -1.52; Al -3.08 0.01 1.52; Al 0.01 -3.08 -1.52; Al 3.15 -0.04 1.48; Al -0.04 3.15 -1.48"}, "path": {"about": "These hops can be repeated without end, with any steps between forms that differ by under 0.35 Å, which are taken to have no barrier and aren't listed. Energies here are r²SCAN's with the quicker settings, which can be 0.1 eV or more off, over form A, which is the lowest. A form with no energy wasn't fully relaxed in DFT, and its shape may be a learned potential's.", "forms": {"A": {"energy, eV": 0.0, "form": "The guest lies 2.6 Å from the nearest site, which is one of Al.", "guest's nearest atoms' distances, Å": {"Al": [2.77, 2.77, 2.77, 2.77, 2.77, 2.77, 2.77, 2.77], "Au": [3.07, 3.07, 3.07, 3.07, 3.07, 3.07]}}, "B": {"energy, eV": 0.01, "form": "The guest is on a site of Al, 0.39 Å from its centre. An atom of Al (3.0 Å from the guest) lies off the sites, or shares one.", "guest's nearest atoms' distances, Å": {"Au": [2.61, 2.88, 2.88, 2.98], "Al": [2.95, 2.95, 2.96, 3.06, 3.27, 3.38, 3.38]}}}, "hops": [{"from": "B", "to": "B", "in which": "the guest moves 2.54 Å, an atom of Al moves 2.47 Å and an atom of Al moves 2.47 Å", "top, eV": 0.35}]}, "notes_on_the_results": {"doubts": ["At a limiting saddle it's mostly the host's atoms that move, so its prefactor assumes a quantum of 20 meV for them."]}, "run_times": ["a perfect crystal, relaxed in r²SCAN in VASP, 4 runs (1 to 3 atoms): 50 to 234 s each on 32 vCPUs (AMD EPYC, Intel Xeon).", "a perfect crystal, relaxed in PBEsol in VASP, 3 runs (1 to 3 atoms): 27 to 57 s each on 32 vCPUs (AMD EPYC).", "a perfect crystal, relaxed in RPBE in VASP, 3 runs (1 to 3 atoms): 27 to 71 s each on 32 vCPUs (AMD EPYC).", "a perfect crystal, relaxed in r²SCAN+rVV10 in VASP, 3 runs (1 to 3 atoms): 52 to 129 s each on 32 vCPUs (AMD EPYC).", "a reference gas, relaxed in r²SCAN in VASP, with its vibrations (1 atoms): 55 s on 16 vCPUs (AMD EPYC).", "a reference gas, relaxed in PBEsol in VASP, with its vibrations (1 atoms): 25 s on 16 vCPUs (Intel Xeon).", "a reference gas, relaxed in RPBE in VASP, with its vibrations (1 atoms): 31 s on 16 vCPUs (AMD EPYC).", "a reference gas, relaxed in r²SCAN+rVV10 in VASP, with its vibrations (1 atoms): 80 s on 16 vCPUs (Intel Xeon).", "single points in r²SCAN and r²SCAN+rVV10 in VASP, with Bader charges by critic2, and r²SCAN's levels on the fine mesh, 8 runs (96 to 97 atoms): 1,192 to 5,517 s each on 32 vCPUs (AMD EPYC, Intel Xeon).", "a PBEsol single point in VASP, on the coarse mesh, 8 runs (96 to 97 atoms): 244 to 441 s each on 16 vCPUs (AMD EPYC, Intel Xeon).", "a RPBE single point in VASP, on the coarse mesh, 8 runs (96 to 97 atoms): 292 to 410 s each on 16 vCPUs (AMD EPYC, Intel Xeon).", "a search for forms and paths with the learned potential PET-MAD-S 1.6, which only proposes structures (97 atoms): 653 s on 8 vCPUs (Intel Xeon).", "a search for forms and paths with the learned potential PET-OMat-S 1.0, which only proposes structures (97 atoms): 311 s on 8 vCPUs (Intel Xeon).", "the choice of the next runs, with any further paths from the learned potential PET-MAD-S 1.6, 9 runs: 2 to 4 s each on 4 vCPUs (AMD EPYC, Intel Xeon).", "a r²SCAN single point in VASP, to screen a proposed structure, 32 runs (97 atoms): 234 to 604 s each on 16 vCPUs (AMD EPYC, Intel Xeon).", "a r²SCAN relaxation in VASP, with the guest's force constants, 4 runs (97 atoms): 1,354 to 3,162 s each on 32 vCPUs (AMD EPYC, Intel Xeon).", "a r²SCAN search for a saddle in VASP, with the guest's force constants and a descent to its ends, 9 runs (97 atoms): 928 to 5,389 s each on 32 vCPUs (AMD EPYC, Intel Xeon).", "a r²SCAN search for a saddle in VASP, from an elastic band, with the guest's force constants and a descent to its ends, 3 runs (97 atoms): 1,843 to 5,533 s each on 32 vCPUs (AMD EPYC).", "PBEsol single points in VASP, with and without spin, 2 runs (97 atoms): 778 to 1,731 s each on 16 vCPUs (AMD EPYC, Intel Xeon)."]}